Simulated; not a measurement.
{"formula": "Y2Pd3AuSi4", "space_group": "P-4m2", "property": "Bader charges", "method": {"name": "r²SCAN, with Bader's analysis of the density", "program": "our DFT code", "known_error": "In our tests on over 100 crystals, our DFT code's and VASP's mean charges of an element differed by 0.01 e in the median, and by about 0.3 e at most, in perchlorates, where our DFT code's match a calculation with all the electrons."}, "notes": ["Sites are numbered by element in the order of the structure's list, and are given only where an element's atoms differ by 0.05 e or more.", "A Bader charge is not an oxidation state: in a salt it's usually smaller, and in an alloy it also counts how the atoms share the space.", "Our own script averages the atoms' charges, and gives any maximum of the density on a bond between two like atoms of a non-metal or metalloid to those atoms.", "Electrons between the atoms, as in an electride, count as an atom's unless the density has a maximum there.", "The values leave out spin–orbit coupling."], "structure": {"cell": {"a": 4.152, "c": 10.029}, "sites": [["Y", "2g", 0, 0.5, 0.2473], ["Pd", "1a", 0, 0, 0], ["Pd", "1b", 0.5, 0.5, 0], ["Pd", "1c", 0.5, 0.5, 0.5], ["Au", "1d", 0, 0, 0.5], ["Si", "2g", 0, 0.5, 0.6395], ["Si", "2g", 0, 0.5, 0.8699]], "relaxed_in": "r²SCAN", "starting_structure": "a guess, made by putting other elements into another crystal's structure, and relaxing or resizing it with learned potentials"}, "values": {"mean_charges_e": {"Y": 1.77, "Pd": -0.81, "Au": -1.07, "Si": -0.01}, "charges_of_unlike_sites_e": {"Pd1": -0.86, "Pd2": -0.86, "Pd3": -0.7, "Si1": -0.07, "Si2": 0.04}, "mean_basin_volumes_Å3": {"Y": 15.3, "Pd": 19.0, "Au": 21.8, "Si": 15.9}}, "ground_state": {"method": "r²SCAN", "program": "our DFT code", "energy_above_hull_meV_per_atom": 0, "magnetic_order": "none"}, "run_times": {"this_property": ["Our DFT code, r²SCAN single point with Bader charges (10 atoms, 576 k-points): 36 s on 4 vCPUs (AMD EPYC)."]}}